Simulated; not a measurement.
{"formula": "ScNb2B4", "space_group": "Immm", "property": "Bader charges", "method": {"name": "r²SCAN, with Bader's analysis of the density", "program": "our DFT code", "known_error": "In our tests on over 100 crystals, our DFT code's and VASP's mean charges of an element differed by 0.01 e in the median, and by about 0.3 e at most, in perchlorates, where our DFT code's match a calculation with all the electrons."}, "notes": ["Sites are numbered by element in the order of the structure's list, and are given only where an element's atoms differ by 0.05 e or more.", "A Bader charge is not an oxidation state: in a salt it's usually smaller, and in an alloy it also counts how the atoms share the space.", "Our own script averages the atoms' charges, and gives any maximum of the density on a bond between two like atoms of a non-metal or metalloid to those atoms.", "Electrons between the atoms, as in an electride, count as an atom's unless the density has a maximum there."], "values": {"mean_charges_e": {"Sc": 1.57, "Nb": 1.1, "B": -0.94}, "charges_of_unlike_sites_e": {"B1": -0.82, "B2": -1.07}, "mean_basin_volumes_Å3": {"Sc": 8.8, "Nb": 13.3, "B": 9.9}}, "structure": {"cell": {"a": 3.13, "b": 3.384, "c": 14.198}, "sites": [["Sc", "2a", 0, 0, 0], ["Nb", "4j", 0.5, 0, 0.185], ["B", "4i", 0, 0, 0.4355], ["B", "4j", 0.5, 0, 0.3673]], "relaxed_in": "r²SCAN", "starting_structure": "a guess, made by putting other elements into another crystal's structure, and relaxing or resizing it with learned potentials"}, "ground_state": {"method": "r²SCAN", "program": "our DFT code", "energy_above_hull_meV_per_atom": 11, "magnetic_order": "none"}, "run_times": {"this_property": ["Our DFT code, r²SCAN single point with Bader charges (7 atoms, 1,296 k-points): 17 s on 4 vCPUs (AMD EPYC)."]}}